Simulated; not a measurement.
{"series": "Ir clusters on Ru(0001), with a quarter layer of O in hcp hollows (2×2)", "what_changes": "the number of atoms", "about": "These values are gathered from the members' own records, and the series may have further members that aren't given here. A pair of members is compared in the methods that have both. The methods disagree on it if two put it in opposite orders, each by more than any stated margin, and it's otherwise too close to tell if one is within that margin. Signs are counted likewise. A percentage is null where the mean size is within the margin. Agreement between methods doesn't show that they're right.", "quantities": [{"quantity": "energy per atom over the bulk metal, in eV", "methods_and_checks": ["Slab DFT in our DFT code, on the lowest flat and heaped clusters that a search with learned potentials and DFT found. Each semilocal method relaxed those, and any hybrid's or VASP's values are single points. A positive binding is a gain. One that breaks or much stretches a bond of the slab counts as reacted, and is used only where no other was found, or where most clusters react. A cluster is heaped if an atom sits on top of others, or stands over 1.2 Å above one and clearly further from the slab, so an upright one counts. Any other is called flat, and can be tilted, puckered or even three-dimensional. Either may be a saddle. This method missed our own marks against measurements. In r²SCAN+rVV10, dimers' binding on metals had a median error of 47% (0.09 eV; always guessing the measured median gives 34%), too strong in 6 of 14, with the right sign in 10 of 11 changes over 0.1 eV. Lone atoms' binding, nearly all on metals, had a median error of 26% (0.53 eV; always guessing the measured median gives 15%), too strong in 21 of 26, with the right sign in 48 of 62 changes over 0.1 eV. Whether the flat cluster of six is the lower gave the observed wetting in 50 of 59 pairs, and wrongly said 'wets' in 9 and 'does not wet' in 0, while guessing that metals alone are wetted gets 50. No nitride, silica or passivated face was among these. The search can miss a form's lowest cluster, and the slab, its mesh or a sheet's cell can be too small. A search of twice the effort from another seed, on 25 random pairs whose surface mostly stays intact, ended over 0.1 eV lower for 8 of 129 structures and as much higher for 1 (by at most 1.2 eV, or 11% of that one's binding against free atoms). It found 6 forms that the first hadn't, and missed 3. With a denser mesh (and a metal one layer thicker) or a wider sheet, the binding per atom of 12 clusters of four against free atoms moved by at most 0.09 eV (2%). Heaped less flat moved by at most 0.11 eV (10% of its mean size), but for one case whose new search missed the lowest heap, by 2.0 eV."], "members": [{"member": "2 atoms", "note": "The surface reacts, and a lower structure may well have been missed.", "r²SCAN+rVV10": 1.71, "RPBE": 1.35, "PBEsol": 1.63}, {"member": "3 atoms", "note": "The surface reacts, and a lower structure may well have been missed.", "r²SCAN+rVV10": 1.47, "RPBE": 1.16, "PBEsol": 1.42}], "agreement": {"margin": 0.04, "all methods": {"on_each_member's_sign": {"agree": 2, "disagree": 0}, "on_each_pair's_order": {"agree": 1, "disagree": 0}}, "RPBE against r²SCAN+rVV10": {"on_each_member's_sign": {"agree": 2, "disagree": 0}, "on_each_pair's_order": {"agree": 1, "disagree": 0}, "mean_difference": -0.335, "mean_absolute_difference_as_percent_of_the_mean_size": 21.1, "mean_absolute_difference_in_changes_between_members_as_percent_of_their_mean_size": 20.8}, "PBEsol against r²SCAN+rVV10": {"on_each_member's_sign": {"agree": 2, "disagree": 0}, "on_each_pair's_order": {"agree": 1, "disagree": 0}, "mean_difference": -0.065, "mean_absolute_difference_as_percent_of_the_mean_size": 4.1, "mean_absolute_difference_in_changes_between_members_as_percent_of_their_mean_size": 12.5}}}]}